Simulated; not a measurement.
{"material": "amorphous As₃₇Ge₂₀Se₂₉.₂Te₁₃.₈", "family": "chalcogenide glasses", "design": {"Ge": 20, "As": 37, "Sb": 0, "Si": 0, "Ga": 0, "chalcogens": {"Se": 68, "Te": 32}}, "nominal_atomic_percent": {"As": 37, "Ge": 20, "Se": 29.24, "Te": 13.76}, "method": "One small cell of this glass, which a learned potential quenched from the melt. r²SCAN-D3 in the DFT code relaxed the atoms without spin, in a cell whose volume the potential had set, and HSE06 was run on the result. A gap lies between a cell's highest filled and lowest empty levels at Γ. The gap without tail states leaves about four orbitals per hundred atoms out of each band. The formation energy is from the elements' crystals, with no correction. The quench is many orders of magnitude faster than any real melt's, and the glass has no hydrogen or pores, so a deposited film may be denser or lighter. This composition may crystallise or unmix when it is really melted. In tests r²SCAN-D3 lowered the potential's resting cells by 20 to 75 meV/atom, so the potential's structures are approximate.", "check_against_measurements": "None of these values has been checked against measurements.", "atoms_in_the_cell": {"As": 30, "Ge": 16, "Se": 23, "Te": 11}, "shows_crystalline_order": false, "formation_energy_ev_per_atom": -0.012, "r2scan_gap_ev": 0.682, "r2scan_gap_without_tail_states_ev": 1.329, "hse06_gap_ev": 1.021, "hse06_gap_without_tail_states_ev": 1.743, "relaxation": {"converged": true, "steps": 19, "energy_change_ev": -1.937, "largest_force_left_ev_per_angstrom": 0.077}, "structure_from_the_learned_potential": {"cubic_cell_side_angstrom": 13.363, "positions_angstrom": {"As": [[12.923, 5.32, 0.93], [2.94, 4.353, 5.223], [6.679, 10.335, 0.199], [9.304, 3.494, 6.785], [5.886, 7.033, 13.341], [2.276, 11.254, 8.504], [4.554, 11.714, 5.506], [3.962, 12.999, 9.006], [10.52, 6.156, 1.002], [1.611, 9.276, 5.627], [1.072, 12.476, 6.64], [4.146, 6.744, 7.386], [4.256, 6.415, 4.925], [3.353, 4.458, 12.958], [12.266, 12.145, 0.637], [9.178, 10.019, 0.061], [12.525, 0.097, 7.885], [5.26, 3.235, 0.648], [6.665, 11.709, 4.216], [6.423, 5.256, 4.788], [9.772, 12.394, 0.515], [2.28, 1.272, 6.574], [7.149, 0.789, 7.277], [12.514, 9.743, 5.629], [10.605, 5.627, 6.79], [7.437, 0.707, 4.772], [5.787, 12.097, 7.627], [12.218, 7.66, 4.319], [1.255, 7.885, 3.587], [4.888, 5.717, 11.472]], "Ge": [[11.276, 5.082, 9.192], [1.746, 7.362, 7.117], [11.3, 8.267, 2.123], [7.059, 4.51, 7.107], [2.845, 9.034, 12.661], [1.196, 2.239, 2.722], [11.468, 0.828, 4.016], [6.774, 0.152, 12.012], [12.548, 2.832, 1.253], [4.937, 12.046, 11.103], [12.887, 9.713, 0.929], [12.119, 9.225, 8.019], [7.343, 8.527, 6.203], [3.718, 0.538, 4.697], [0.377, 3.204, 11.245], [8.966, 7.279, 7.612]], "Se": [[3.861, 7.787, 1.08], [0.356, 7.772, 9.017], [12.282, 12.204, 3.048], [8.176, 10.732, 5.813], [9.881, 6.98, 12.352], [6.466, 5.185, 1.419], [10.033, 8.819, 9.041], [7.549, 7.288, 4.171], [0.887, 5.449, 5.978], [5.147, 8.908, 7.161], [12.031, 11.426, 9.236], [0.079, 5.458, 11.955], [9.287, 9.493, 2.402], [6.451, 10.212, 11.133], [2.56, 0.259, 2.635], [0.469, 8.681, 12.396], [3.218, 11.443, 12.734], [1.422, 9.953, 2.376], [12.289, 1.796, 12.465], [10.504, 2.337, 2.466], [5.517, 1.946, 4.022], [6.555, 12.687, 0.888], [2.558, 4.211, 2.848]], "Te": [[13.283, 3.336, 8.707], [0.884, 12.032, 10.578], [0.072, 2.227, 5.134], [7.253, 6.108, 9.144], [2.864, 2.504, 11.307], [9.573, 2.978, 9.315], [10.46, 13.236, 6.254], [6.729, 2.765, 11.883], [3.557, 7.75, 10.525], [5.364, 2.661, 7.781], [9.29, 13.011, 11.386]]}}, "structure_relaxed_by_dft": {"cubic_cell_side_angstrom": 13.363, "positions_angstrom": {"As": [[13.039, 5.462, 1.378], [2.928, 4.268, 5.283], [6.575, 10.449, 0.064], [9.427, 3.471, 6.739], [5.963, 7.019, 13.006], [2.31, 11.265, 8.695], [4.572, 11.445, 5.403], [3.893, 13.114, 8.894], [10.667, 6.244, 1.004], [1.545, 9.436, 5.341], [0.998, 12.381, 6.844], [4.093, 6.71, 7.427], [4.304, 6.258, 4.962], [3.635, 4.439, 13.238], [12.115, 12.289, 0.647], [9.081, 10.295, 0.013], [12.529, 0.187, 8.086], [5.679, 3.291, 0.65], [6.74, 11.552, 4.221], [6.463, 5.116, 4.892], [9.655, 12.631, 0.478], [2.268, 1.137, 6.479], [7.084, 0.653, 7.265], [12.492, 9.942, 5.459], [10.789, 5.522, 6.922], [7.395, 0.556, 4.757], [5.657, 12.03, 7.553], [12.075, 7.74, 4.323], [1.042, 7.854, 3.44], [4.893, 5.496, 11.368]], "Ge": [[11.196, 4.928, 9.431], [1.778, 7.534, 6.901], [10.983, 8.361, 2.219], [7.225, 4.479, 7.207], [2.574, 8.875, 12.619], [1.339, 2.182, 2.644], [11.649, 0.766, 4.151], [6.842, 0.324, 11.919], [12.608, 3.006, 1.41], [4.992, 12.317, 10.938], [12.384, 9.807, 0.796], [12.096, 9.4, 7.863], [7.499, 8.302, 6.178], [3.675, 0.238, 4.594], [0.498, 3.433, 11.564], [9.108, 7.132, 7.695]], "Se": [[4.032, 7.82, 0.868], [0.271, 7.812, 8.764], [11.803, 12.079, 3.04], [8.245, 10.566, 5.871], [10.619, 7.234, 12.238], [6.784, 5.359, 1.196], [9.984, 8.992, 8.891], [7.445, 7.174, 4.101], [0.921, 5.534, 5.83], [5.391, 8.742, 7.308], [11.957, 11.513, 9.218], [0.584, 5.63, 12.562], [8.906, 9.474, 2.32], [6.186, 10.264, 11.005], [2.319, 0.021, 2.612], [12.431, 8.808, 12.005], [3.178, 11.867, 12.462], [1.153, 9.75, 1.897], [12.012, 2.281, 12.593], [10.728, 2.562, 2.868], [5.496, 1.618, 3.853], [6.302, 12.788, 0.714], [2.785, 4.07, 2.863]], "Te": [[0.354, 3.842, 9.047], [1.014, 11.909, 10.912], [0.273, 2.24, 5.136], [7.465, 6.008, 9.331], [2.682, 2.2, 12.288], [9.828, 2.53, 9.133], [10.565, 13.241, 6.306], [7.136, 2.868, 11.849], [3.291, 7.306, 10.493], [5.439, 2.633, 7.696], [9.233, 12.783, 11.256]]}}, "run_times": ["a learned potential's quench at 0.5 K/ps in LAMMPS, 4 melts to a run, 4 runs (400 atoms): 7,648 to 9,398 s each on 4 vCPUs (AMD EPYC).", "a learned potential's quench of 6 small cells in LAMMPS (81 atoms): 241 s on 4 vCPUs (AMD EPYC).", "r²SCAN-D3 relaxation, 6 runs (78 to 81 atoms): 102 to 432 s each on 16 vCPUs (AMD EPYC, Intel Xeon).", "r²SCAN-D3 single point, 6 runs (78 to 81 atoms): 10 to 18 s each on 16 vCPUs (AMD EPYC, Intel Xeon).", "HSE06 single point, 6 runs (78 to 81 atoms): 29 to 73 s each on 16 vCPUs (AMD EPYC, Intel Xeon)."]}